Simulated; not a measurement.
{"formula": "La7Pd2Zn", "space_group": "P4/mbm", "property": "plasma frequency and Fermi velocity", "method": {"name": "r²SCAN", "program": "The DFT code and BoltzTraP2 26.3.1", "known_error": "In our tests on 28 metals, its plasma frequencies missed the measured ones by 13% in the median and were mostly too high, most of all in the magnets Fe and FeSn, at 1.7 and 2.6 times the measured."}, "notes": ["BoltzTraP2 interpolated the bands from 2944 irreducible k-points. The sums over the Fermi surface are at 300 K, without spin–orbit coupling. The plasma frequency is Drude's, unscreened. All electrons are taken to have one mean free path λ, which isn't calculated. Correlations that make electrons heavier are left out.", "These are the figures of the magnetic order that is given, and can change much with that order."], "structure": {"cell": {"a": 12.597, "c": 3.903}, "sites": [["La", "2c", 0, 0.5, 0.5], ["La", "4g", 0.1847, 0.6847, 0], ["La", "8j", 0.0513, 0.1988, 0.5], ["Pd", "4g", 0.3698, 0.8698, 0], ["Zn", "2a", 0, 0, 0]], "relaxed_in": "r²SCAN", "starting_structure": "a guess, made by putting other elements into another crystal's structure, and relaxing or resizing it with learned potentials"}, "values": {"plasma_frequency_eV": 1.94, "rms_fermi_velocity_1e5_m_per_s": 2.22, "resistivity_times_mean_free_path_1e-16_ohm_m2": 31.0, "lowest_plasma_frequency_eV": 1.72, "highest_plasma_frequency_eV": 2.32, "resistivity_times_mean_free_path_along_best_axis_1e-16_ohm_m2": 23.1, "resistivity_times_mean_free_path_along_worst_axis_1e-16_ohm_m2": 37.3}, "ground_state": {"method": "r²SCAN", "program": "dft", "energy_above_hull_meV_per_atom": null, "magnetic_order": "antiferromagnetic"}, "notes_on_the_results": {"notes": ["The plasma frequency is 1.72 eV in the ab plane and 2.32 along c, with a root mean square of 1.94. On their own k-mesh, these sums have 0.91 states per eV and atom at the Fermi level.", "The resistivity times λ is 37.3 × 10⁻¹⁶ Ω m² in the ab plane and 23.1 along c, with a harmonic mean of 31.0.", "The remaining notes are on the crystal's structure and ground state.", "The spin density's absolute value adds up to 2.10 μB per formula unit, and the moments within atomic spheres, without their signs, to 0.14. Before it's relaxed, this state lies 7.0 meV per atom below the one without spin. Another pattern of the spins is too close in energy to rank, so the pattern is in doubt, and with it the bands near the Fermi level. DFT often gives a metal weak moments that the real one lacks, so this one's may not be real.", "The energy above the hull has no value, since the competing phases weren't searched for spins that no one atom holds, which could lower them too."]}, "run_times": {"this_property": ["r²SCAN single point with band energies, 21 runs (20 atoms, 144 k-points, spin-polarised): from 2.8 min (bands at 32 k-points) to 15 min (bands at 372 k-points) on 16 vCPUs (Intel Xeon), summing to 2.2 h.", "BoltzTraP2, band interpolation and Boltzmann transport, 6 runs (20 atoms, 32 bands): from 5 s (32 irreducible k-points) to 84 s (2,944 irreducible k-points) on 16 vCPUs (AMD EPYC), summing to 2.2 min.", "Together these used 36 vCPU-hours."]}}